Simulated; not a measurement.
{"formula": "FrGaS2", "space_group": "C2/c", "property": "orbital make-up of the electronic states", "method": {"name": "r²SCAN+rVV10, with Löwdin's projections of the states", "program": "our DFT code", "known_error": "In our tests on 61 crystals, our DFT code and VASP agreed within 0.05 eV on a centre and 1 point on a share nine times in ten, but another choice of orbitals often changes a share by 10 to 60% of itself, and typically moves a centre by 0.1 eV, or by 0.3 for an early metal's d and 0.7 for a metal's p."}, "notes": ["Our DFT code projects the states on free atoms' orbitals, made orthogonal by Löwdin's method, and our own script averages over energy, so counts and shares are approximate.", "A shell's centre is the mean energy of the middle 80% of its filled states, over all its element's atoms, and its marks are the means around their 10% and 90% points. Its count includes its share of the bonds, so a formally empty shell has one too.", "Energies are from the valence-band top, and states are counted down to −17 eV. A shell may have gaps between its marks, so its centre is a mean and needn't be a level. Weight in a distant band can pull a mark far out, and the centre too.", "The shares of the highest filled and the lowest empty state are means over any states that are degenerate with them. Those within 0.3 eV can differ, since a flatter band nearby can outweigh that state.", "The rest of the states lies in shells that aren't named, such as most elements' outer s, or in no orbital, as between the atoms. At the lowest empty state it is so large that the named shells are a poor description. Most metals' empty p shells aren't projected on, so their neighbours' counts and shares take in part of that weight.", "The values leave out spin–orbit coupling.", "The remaining notes are on the crystal's structure and ground state.", "Nearly all the compounds of Fr from which the hull is built are copies of like elements' compounds, so a missing competing phase is likelier than usual.", "The gap in r²SCAN+rVV10 is typically 20 to 30% too narrow, by our tests."], "values": {"filled_shells": {"Ga 4s": {"electrons_per_atom": 0.9, "centre_eV": -6.8, "lower_mark_eV": -12.8, "upper_mark_eV": -4.2}, "Ga 4p": {"electrons_per_atom": 1.7, "centre_eV": null, "lower_mark_eV": null, "upper_mark_eV": -1.4}, "S 3p": {"electrons_per_atom": 4.8, "centre_eV": -1.46, "lower_mark_eV": -4.4, "upper_mark_eV": -0.2}}, "shares_within_0.3_eV_of_the_valence_band_top_percent": {"S 3p": 96, "the rest": 3}, "shares_within_0.3_eV_of_the_conduction_band_bottom_percent": {"Ga 4s": 36, "S 3p": 23, "Ga 4p": 5, "the rest": 36}, "shares_of_the_highest_filled_state_percent": {"S 3p": 99, "the rest": 1}, "shares_of_the_lowest_empty_state_percent": {"Ga 4s": 9, "S 3p": 7, "the rest": 84}}, "structure": {"cell": {"a": 7.41, "b": 12.411, "c": 5.924, "beta": 113.16}, "sites": [["Fr", "4e", 0, 0.1454, 0.25], ["Ga", "4e", 0, 0.5026, 0.25], ["S", "8f", 0.1798, 0.4003, 0.0926]], "relaxed_in": "r²SCAN+rVV10", "starting_structure": "a guess, made by putting other elements into another crystal's structure, with its cell estimated from like compounds, by learned potentials and a fit to DFT's volumes"}, "ground_state": {"method": "r²SCAN+rVV10", "program": "our DFT code", "energy_above_hull_meV_per_atom": 0, "magnetic_order": "none"}, "notes_on_the_results": {"notes": ["Part of Ga 4p lies far down, among the s bands, which pull its lower mark down to −12.0 eV, and can pull its centre too, which comes out at −5.70 eV, so neither is given as a value."]}, "run_times": {"this_property": ["Our DFT code, r²SCAN+rVV10 single point with density of states (8 atoms, 5×5×5 k-mesh, 10×10×10 k-mesh for the density of states): 36 s on 16 vCPUs (Intel Xeon)."]}}